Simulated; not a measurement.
{"series": "Selective deposition: AlMe₂(OiPr) [isopropoxodimethylaluminium] on a layer of each inhibitor on amorphous SiO₂ with 4.1 OH per nm²", "what_changes": "the inhibitor", "about": "These values are gathered from the members' own records, and the series may have further members that aren't given here. A pair of members is compared in the methods that have both. The methods disagree on it if two put it in opposite orders, each by more than any stated margin, and it's otherwise too close to tell if one is within that margin. Signs are counted likewise. A percentage is null where the mean size is within the margin. Agreement between methods doesn't show that they're right.", "quantities": [{"quantity": "the whole precursor's adsorption energy on the full layer, in eV", "methods_and_checks": ["Plane-wave PAW DFT on slabs in the DFT code. Learned potentials proposed the structures, r²SCAN+rVV10 converged them, and any other method is a single point on those. Energies have no zero-point terms. Each member has the fastest of its searched reactions, by transition-state theory at 250 °C and 10 Pa, so the sort can change along the series. A product can fall back until its by-product leaves, or until a further step uses it up, which is assumed to take a second. An H atom that splits off an arriving molecule on a metal is assumed not to return. The layer is one packing in a small periodic cell, on an ideal slab, and a missing molecule repeats in every cell. A real layer has a range of gaps, and boundaries and dirt, and can spread aside to make room. A co-reactant can also change it, as by hydrolysing a silane's remaining ligands. So these numbers don't say whether a real film grows. No barrier in a layer has been checked against a measurement. Forty cases on layers were searched again, from another seed and with twice the effort. In r²SCAN+rVV10, 76 bound states moved by 0.06 eV on average (5% of the binding), and three were lower by 0.2 to 0.9 eV. 126 reactions' tops moved by 0.15 eV (13% of their mean distance from the gas's level): 12 were lower by 0.2 to 1.3 eV, and 14 higher by 0.2 to 1.0. So the fastest rate at 250 °C moved over a hundredfold on 17 of 75 faces. Both searches share their potentials and their rules for sites, and can miss the same path. These are calculated steps on ideal slabs, and no forecast of whether or where a film grows, even where the methods agree. A rule that we built on such steps called 22 of 50 published cases of selective deposition rightly (44%), where always saying “no selectivity” gets 25."], "members": [{"member": "AcOH [acetic acid]", "r²SCAN+rVV10": -1.46, "rev-vdW-DF2": -1.27, "optB88-vdW": -1.53, "HSE06-D3(BJ)": -1.44, "ωB97M-V": -1.46}, {"member": "SiMe₂(NMe₂)₂ [bis(dimethylamino)dimethylsilane]", "r²SCAN+rVV10": -1.44, "rev-vdW-DF2": -1.24, "optB88-vdW": -1.46, "HSE06-D3(BJ)": -1.37, "ωB97M-V": -1.46}, {"member": "SiMe₃(NMe₂) [(dimethylamino)trimethylsilane]", "r²SCAN+rVV10": -0.66, "rev-vdW-DF2": -0.52, "optB88-vdW": -0.81, "HSE06-D3(BJ)": -0.7, "ωB97M-V": -0.75}], "agreement": {"margin": 0.1, "all methods": {"on_each_member's_sign": {"agree": 3, "disagree": 0}, "on_each_pair's_order": {"agree": 2, "disagree": 0, "too_close_to_tell": 1}}, "rev-vdW-DF2 against r²SCAN+rVV10": {"on_each_member's_sign": {"agree": 3, "disagree": 0}, "on_each_pair's_order": {"agree": 2, "disagree": 0, "too_close_to_tell": 1}, "mean_difference": 0.177, "mean_absolute_difference_as_percent_of_the_mean_size": 14.9, "mean_absolute_difference_in_changes_between_members_as_percent_of_their_mean_size": 7.5}, "optB88-vdW against r²SCAN+rVV10": {"on_each_member's_sign": {"agree": 3, "disagree": 0}, "on_each_pair's_order": {"agree": 2, "disagree": 0, "too_close_to_tell": 1}, "mean_difference": -0.08, "mean_absolute_difference_as_percent_of_the_mean_size": 6.7, "mean_absolute_difference_in_changes_between_members_as_percent_of_their_mean_size": 16.3}, "HSE06-D3(BJ) against r²SCAN+rVV10": {"on_each_member's_sign": {"agree": 3, "disagree": 0}, "on_each_pair's_order": {"agree": 2, "disagree": 0, "too_close_to_tell": 1}, "mean_difference": 0.0167, "mean_absolute_difference_as_percent_of_the_mean_size": 3.7, "mean_absolute_difference_in_changes_between_members_as_percent_of_their_mean_size": 13.7}, "ωB97M-V against r²SCAN+rVV10": {"on_each_member's_sign": {"agree": 3, "disagree": 0}, "on_each_pair's_order": {"agree": 2, "disagree": 0, "too_close_to_tell": 1}, "mean_difference": -0.0367, "mean_absolute_difference_as_percent_of_the_mean_size": 3.1, "mean_absolute_difference_in_changes_between_members_as_percent_of_their_mean_size": 11.2}}}, {"quantity": "the energy of the fastest reaction's top on the full layer, from the reactants, in eV", "methods_and_checks": ["Plane-wave PAW DFT on slabs in the DFT code. Learned potentials proposed the structures, r²SCAN+rVV10 converged them, and any other method is a single point on those. Energies have no zero-point terms. Each member has the fastest of its searched reactions, by transition-state theory at 250 °C and 10 Pa, so the sort can change along the series. A product can fall back until its by-product leaves, or until a further step uses it up, which is assumed to take a second. An H atom that splits off an arriving molecule on a metal is assumed not to return. The layer is one packing in a small periodic cell, on an ideal slab, and a missing molecule repeats in every cell. A real layer has a range of gaps, and boundaries and dirt, and can spread aside to make room. A co-reactant can also change it, as by hydrolysing a silane's remaining ligands. So these numbers don't say whether a real film grows. No barrier in a layer has been checked against a measurement. Forty cases on layers were searched again, from another seed and with twice the effort. In r²SCAN+rVV10, 76 bound states moved by 0.06 eV on average (5% of the binding), and three were lower by 0.2 to 0.9 eV. 126 reactions' tops moved by 0.15 eV (13% of their mean distance from the gas's level): 12 were lower by 0.2 to 1.3 eV, and 14 higher by 0.2 to 1.0. So the fastest rate at 250 °C moved over a hundredfold on 17 of 75 faces. Both searches share their potentials and their rules for sites, and can miss the same path. These are calculated steps on ideal slabs, and no forecast of whether or where a film grows, even where the methods agree. A rule that we built on such steps called 22 of 50 published cases of selective deposition rightly (44%), where always saying “no selectivity” gets 25."], "members": [{"member": "AcOH [acetic acid]", "note": "O–H* + AlMe₂(OiPr) → O–AlMe₂* + iPrOH.", "r²SCAN+rVV10": -0.59, "rev-vdW-DF2": -0.37, "optB88-vdW": -0.65, "HSE06-D3(BJ)": -0.49, "ωB97M-V": -0.63}, {"member": "SiMe₂(NMe₂)₂ [bis(dimethylamino)dimethylsilane]", "note": "O–H* + AlMe₂(OiPr) → O–AlMe₂* + iPrOH. Its top is a constrained structure, and no saddle.", "r²SCAN+rVV10": -0.77, "rev-vdW-DF2": -0.57, "optB88-vdW": -0.86, "HSE06-D3(BJ)": -0.74, "ωB97M-V": -0.89}, {"member": "SiMe₃(NMe₂) [(dimethylamino)trimethylsilane]", "note": "O–H* + AlMe₂(OiPr) → O–AlMe₂* + iPrOH.", "r²SCAN+rVV10": 0.06, "rev-vdW-DF2": 0.31, "optB88-vdW": -0.01, "HSE06-D3(BJ)": 0.2, "ωB97M-V": -0.05}], "agreement": {"margin": 0.1, "all methods": {"on_each_member's_sign": {"agree": 2, "disagree": 0, "too_close_to_tell": 1}, "on_each_pair's_order": {"agree": 3, "disagree": 0}}, "rev-vdW-DF2 against r²SCAN+rVV10": {"on_each_member's_sign": {"agree": 2, "disagree": 0, "too_close_to_tell": 1}, "on_each_pair's_order": {"agree": 3, "disagree": 0}, "mean_difference": 0.223, "mean_absolute_difference_as_percent_of_the_mean_size": 47.2, "mean_absolute_difference_in_changes_between_members_as_percent_of_their_mean_size": 6.0}, "optB88-vdW against r²SCAN+rVV10": {"on_each_member's_sign": {"agree": 2, "disagree": 0, "too_close_to_tell": 1}, "on_each_pair's_order": {"agree": 3, "disagree": 0}, "mean_difference": -0.0733, "mean_absolute_difference_as_percent_of_the_mean_size": 15.5, "mean_absolute_difference_in_changes_between_members_as_percent_of_their_mean_size": 3.6}, "HSE06-D3(BJ) against r²SCAN+rVV10": {"on_each_member's_sign": {"agree": 2, "disagree": 0, "too_close_to_tell": 1}, "on_each_pair's_order": {"agree": 3, "disagree": 0}, "mean_difference": 0.09, "mean_absolute_difference_as_percent_of_the_mean_size": 19.0, "mean_absolute_difference_in_changes_between_members_as_percent_of_their_mean_size": 13.3}, "ωB97M-V against r²SCAN+rVV10": {"on_each_member's_sign": {"agree": 2, "disagree": 0, "too_close_to_tell": 1}, "on_each_pair's_order": {"agree": 3, "disagree": 0}, "mean_difference": -0.09, "mean_absolute_difference_as_percent_of_the_mean_size": 19.0, "mean_absolute_difference_in_changes_between_members_as_percent_of_their_mean_size": 9.6}}}, {"quantity": "the whole precursor's adsorption energy on the layer with one molecule missing, in eV", "methods_and_checks": ["Plane-wave PAW DFT on slabs in the DFT code. Learned potentials proposed the structures, r²SCAN+rVV10 converged them, and any other method is a single point on those. Energies have no zero-point terms. Each member has the fastest of its searched reactions, by transition-state theory at 250 °C and 10 Pa, so the sort can change along the series. A product can fall back until its by-product leaves, or until a further step uses it up, which is assumed to take a second. An H atom that splits off an arriving molecule on a metal is assumed not to return. The layer is one packing in a small periodic cell, on an ideal slab, and a missing molecule repeats in every cell. A real layer has a range of gaps, and boundaries and dirt, and can spread aside to make room. A co-reactant can also change it, as by hydrolysing a silane's remaining ligands. So these numbers don't say whether a real film grows. No barrier in a layer has been checked against a measurement. Forty cases on layers were searched again, from another seed and with twice the effort. In r²SCAN+rVV10, 76 bound states moved by 0.06 eV on average (5% of the binding), and three were lower by 0.2 to 0.9 eV. 126 reactions' tops moved by 0.15 eV (13% of their mean distance from the gas's level): 12 were lower by 0.2 to 1.3 eV, and 14 higher by 0.2 to 1.0. So the fastest rate at 250 °C moved over a hundredfold on 17 of 75 faces. Both searches share their potentials and their rules for sites, and can miss the same path. These are calculated steps on ideal slabs, and no forecast of whether or where a film grows, even where the methods agree. A rule that we built on such steps called 22 of 50 published cases of selective deposition rightly (44%), where always saying “no selectivity” gets 25."], "members": [{"member": "AcOH [acetic acid]", "r²SCAN+rVV10": -1.44, "rev-vdW-DF2": -1.25, "optB88-vdW": -1.47, "HSE06-D3(BJ)": -1.38, "ωB97M-V": -1.43}, {"member": "SiMe₂(NMe₂)₂ [bis(dimethylamino)dimethylsilane]", "r²SCAN+rVV10": -1.62, "rev-vdW-DF2": -1.41, "optB88-vdW": -1.69, "HSE06-D3(BJ)": -1.6, "ωB97M-V": -1.59}, {"member": "SiMe₃(NMe₂) [(dimethylamino)trimethylsilane]", "r²SCAN+rVV10": -1.11, "rev-vdW-DF2": -0.9, "optB88-vdW": -1.19, "HSE06-D3(BJ)": -1.11, "ωB97M-V": -1.15}], "agreement": {"margin": 0.1, "all methods": {"on_each_member's_sign": {"agree": 3, "disagree": 0}, "on_each_pair's_order": {"agree": 3, "disagree": 0}}, "rev-vdW-DF2 against r²SCAN+rVV10": {"on_each_member's_sign": {"agree": 3, "disagree": 0}, "on_each_pair's_order": {"agree": 3, "disagree": 0}, "mean_difference": 0.203, "mean_absolute_difference_as_percent_of_the_mean_size": 14.6, "mean_absolute_difference_in_changes_between_members_as_percent_of_their_mean_size": 3.9}, "optB88-vdW against r²SCAN+rVV10": {"on_each_member's_sign": {"agree": 3, "disagree": 0}, "on_each_pair's_order": {"agree": 3, "disagree": 0}, "mean_difference": -0.06, "mean_absolute_difference_as_percent_of_the_mean_size": 4.3, "mean_absolute_difference_in_changes_between_members_as_percent_of_their_mean_size": 9.8}, "HSE06-D3(BJ) against r²SCAN+rVV10": {"on_each_member's_sign": {"agree": 3, "disagree": 0}, "on_each_pair's_order": {"agree": 3, "disagree": 0}, "mean_difference": 0.0267, "mean_absolute_difference_as_percent_of_the_mean_size": 1.9, "mean_absolute_difference_in_changes_between_members_as_percent_of_their_mean_size": 11.8}, "ωB97M-V against r²SCAN+rVV10": {"on_each_member's_sign": {"agree": 3, "disagree": 0}, "on_each_pair's_order": {"agree": 3, "disagree": 0}, "mean_difference": 0.0, "mean_absolute_difference_as_percent_of_the_mean_size": 1.9, "mean_absolute_difference_in_changes_between_members_as_percent_of_their_mean_size": 13.7}}}, {"quantity": "the energy of the fastest reaction's top on the layer with one molecule missing, from the reactants, in eV", "methods_and_checks": ["Plane-wave PAW DFT on slabs in the DFT code. Learned potentials proposed the structures, r²SCAN+rVV10 converged them, and any other method is a single point on those. Energies have no zero-point terms. Each member has the fastest of its searched reactions, by transition-state theory at 250 °C and 10 Pa, so the sort can change along the series. A product can fall back until its by-product leaves, or until a further step uses it up, which is assumed to take a second. An H atom that splits off an arriving molecule on a metal is assumed not to return. The layer is one packing in a small periodic cell, on an ideal slab, and a missing molecule repeats in every cell. A real layer has a range of gaps, and boundaries and dirt, and can spread aside to make room. A co-reactant can also change it, as by hydrolysing a silane's remaining ligands. So these numbers don't say whether a real film grows. No barrier in a layer has been checked against a measurement. Forty cases on layers were searched again, from another seed and with twice the effort. In r²SCAN+rVV10, 76 bound states moved by 0.06 eV on average (5% of the binding), and three were lower by 0.2 to 0.9 eV. 126 reactions' tops moved by 0.15 eV (13% of their mean distance from the gas's level): 12 were lower by 0.2 to 1.3 eV, and 14 higher by 0.2 to 1.0. So the fastest rate at 250 °C moved over a hundredfold on 17 of 75 faces. Both searches share their potentials and their rules for sites, and can miss the same path. These are calculated steps on ideal slabs, and no forecast of whether or where a film grows, even where the methods agree. A rule that we built on such steps called 22 of 50 published cases of selective deposition rightly (44%), where always saying “no selectivity” gets 25."], "members": [{"member": "AcOH [acetic acid]", "note": "O–H* + AlMe₂(OiPr) → O–AlMe₂* + iPrOH.", "r²SCAN+rVV10": -0.99, "rev-vdW-DF2": -0.86, "optB88-vdW": -1.17, "HSE06-D3(BJ)": -1.06, "ωB97M-V": -0.96}, {"member": "SiMe₂(NMe₂)₂ [bis(dimethylamino)dimethylsilane]", "note": "O–H* + AlMe₂(OiPr) → O–AlMe₂* + iPrOH.", "r²SCAN+rVV10": -0.8, "rev-vdW-DF2": -0.68, "optB88-vdW": -1.0, "HSE06-D3(BJ)": -0.89, "ωB97M-V": -0.84}, {"member": "SiMe₃(NMe₂) [(dimethylamino)trimethylsilane]", "note": "O–H* + AlMe₂(OiPr) → O–AlMe₂* + iPrOH. Its top is a constrained structure, and no saddle.", "rev-vdW-DF2": -0.53, "optB88-vdW": -0.84, "HSE06-D3(BJ)": -0.73, "ωB97M-V": -0.86}]}]}